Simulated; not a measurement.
{"formula": "BaTa(BF4)F6", "space_group": "P2/c", "property": "effective masses", "method": {"name": "r²SCAN without spin–orbit coupling or phonons, as the bare bands' conductivity masses, averaged over each edge's carriers at 300 K", "program": "The DFT code and BoltzTraP2 26.3.1"}, "notes": ["A carrier's mass is the harmonic mean over directions.", "The distance to the next band is the least at one k-point, among the states within 0.1 eV of the edge.", "A density-of-states mass gives the effective density of states at 300 K, and can lie under the conductivity mass where a band isn't parabolic.", "Spin–orbit coupling on its heavy atoms can change the masses markedly.", "Values are capped at 50 mₑ. A heavier mass is only rough, and the interpolation's noise can make it far too light.", "Coordinates of k are in the reciprocal axes of the conventional cell.", "The remaining notes are on the crystal's structure and ground state.", "The gap of a halide in r²SCAN is typically 25 to 35% too narrow, by our tests.", "With spin–orbit coupling a gap in r²SCAN is usually too narrow, so it needn't be nearer the real one than the gap without."], "caution": "Some of these results are doubtful; see the notes after them.", "values": {"electron_mass_mₑ": "over 50", "electron_masses_by_direction_mₑ": {"along a": "over 50", "along b": "over 50", "along c": "over 50"}, "electron_density_of_states_mass_mₑ": 30, "effective_density_of_conduction_states_at_300_K_per_cm3": 4.1e+21, "conduction_bottom_at": "zone-boundary point k = (0.5, 0, 0)", "distance_to_the_next_conduction_band_eV": 0.0, "hole_mass_mₑ": "over 50", "hole_masses_by_direction_mₑ": {"at 14° from the normal to the bc plane": "over 50", "at 14° from c": "over 50", "along b": "over 50"}, "hole_density_of_states_mass_mₑ": 36, "effective_density_of_valence_states_at_300_K_per_cm3": 5.4e+21, "valence_top_at": "near k = (0.19, 0.5, −0.48)", "distance_to_the_next_valence_band_eV": 0.0}, "structure": {"cell": {"a": 8.903, "b": 9.073, "c": 10.365, "beta": 91.16}, "sites": [["Ba", "4g", 0.2424, 0.1958, 0.0248], ["Ta", "4g", 0.26, 0.3157, 0.4523], ["B", "2e", 0, 0.9368, 0.25], ["B", "2f", 0.5, 0.948, 0.25], ["F", "4g", 0.0423, 0.0263, 0.1463], ["F", "4g", 0.0469, 0.3088, 0.4763], ["F", "4g", 0.1202, 0.1516, 0.7902], ["F", "4g", 0.2206, 0.3039, 0.2686], ["F", "4g", 0.2519, 0.4737, 0.9334], ["F", "4g", 0.2652, 0.1063, 0.467], ["F", "4g", 0.2943, 0.3458, 0.6283], ["F", "4g", 0.3817, 0.038, 0.2062], ["F", "4g", 0.452, 0.14, 0.8518], ["F", "4g", 0.4708, 0.3141, 0.4198]], "relaxed_in": "r²SCAN", "starting_structure": "a guess, made by putting other elements into another crystal's structure, and relaxing or resizing it with learned potentials"}, "ground_state": {"method": "r²SCAN", "program": "dft", "energy_above_hull_meV_per_atom": 0, "magnetic_order": "none"}, "notes_on_the_results": {"notes": ["Electrons, whose edge lies at the zone-boundary point k = (0.5, 0, 0): 66 mₑ along a, 300 along b and 5000 along c, with a harmonic mean of 160. Their density-of-states mass, with all bands and valleys, is 30.1 mₑ. Two bands meet at the edge, to within 5 meV.", "The valence band comes within 0.02 eV of its top at the zone-boundary point k = (0.5, 0, 0) too.", "Holes, whose edge lies at a point near k = (0.19, 0.5, −0.48): 50 mₑ at 14° from the normal to the bc plane, 230 at 14° from c and 2000 along b, with a harmonic mean of 120. Their band comes within 0.02 eV of that edge at the zone-boundary point k = (0.5, 0, 0), where the gap counts as direct. Their density-of-states mass, with all bands and valleys, is 36.1 mₑ. At the edge's own wavevector, the next band lies 0.02 eV lower. Among the states within 0.1 eV of the edge, that vertical distance falls to zero.", "The interpolation failed our checks on a uniform k-mesh of 64 points, so these masses are from one of 192, with any finer points near the band edges.", "The remaining notes are on the crystal's structure and ground state.", "The crystal's relaxation began in space group P-1 with 52 atoms in the primitive cell, and ended within 0.03 Å of the higher symmetry of space group P2/c.", "The ground state's band edges weren't searched for again with spin–orbit coupling, so its gap with that may be too wide."], "on_the_method": {"known_error": "We have no test on bands as narrow as its electrons' and holes', whose masses depend strongly on the functional, and whose real carriers often hop as small polarons."}}, "run_times": {"this_property": ["r²SCAN single point with band energies, 11 runs (52 atoms, 12 k-points): from 12 s (bands at 2 k-points) to 2.4 min (bands at 320 k-points) on 16 vCPUs (AMD EPYC), summing to 16 min.", "BoltzTraP2, band interpolation and Boltzmann transport, 2 runs (52 atoms, 29 bands): 6 s (88 irreducible k-points) and 6 s (552 irreducible k-points) on 4 vCPUs (AMD EPYC).", "Together these used 4.2 vCPU-hours."]}}